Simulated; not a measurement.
{"material": "Fm-3m Rb₂S(110) on P6₃/m Sr₃GaN₃(10-11)", "family": "junctions of semiconductors and insulators", "design": {"substrate": "Sr3GaN3", "film": "Rb2S", "fit": 1}, "method": "One abrupt interface between two stoichiometric slabs in vacuum, at 0 K, with the film strained to the substrate. Indices are on the axes of each space group's standard setting. Each crystal was relaxed beforehand in r²SCAN+rVV10 in VASP. The learned potential PET-MAD ranked its faces and endings, and with D3 chose the arrangement, and but for magnetic metals and some other magnets set the film's thinning and inner displacements and each slab's far face, which DFT holds as they are. r²SCAN+rVV10 in our DFT code (PAW, 480 eV, dipole correction) relaxed up to 6 Å on each side of the interface, and the same atoms of each slab alone, for up to three pairs of endings. The values are those of the pair with the highest work of separation less the cost of its two cuts, which is the potential's less what the bare slabs gain in DFT. Band edges are those of the unstrained bulk crystals in HSE06, plus any spin–orbit shift from r²SCAN in VASP, lined up by the atoms' potentials in each slab's middle, and followed to the interface along any field there.", "check_against_measurements": {"summary": "The valence offsets were compared with published measurements on 103 pairs, whatever face was measured, and the conduction offsets on 40, many of them derived from measured gaps. They were 0.91 and 0.93 eV off (root mean square). Half of the valence offsets were within 0.38 eV, but 19 missed by over 1 eV, and the worst by 3.9 eV. Sorted afterwards, those with a face that is said to be made neutral by a partly filled plane, or with a warning of a field, did no better than predicting no change, and those with a gap of over 6 eV were about 1.2 eV off. The work and the dipole are unchecked. About a fifth of the library was added after this comparison: most of its magnets, ordered alloys and semimetals, every crystal of over 24 atoms, and those with Pr, Nd or a noble gas.", "properties": {"valence offset": {"bar": "missed, with a mean error in a change of 0.92 eV, against a bar of 0.35 and 1.76 for predicting no change", "least_change_taken_as_resolved": "0.95 eV"}, "conduction offset": {"bar": "missed, with a mean error in a change of 0.70 eV, against a bar of 0.35 and 1.42 for predicting no change", "least_change_taken_as_resolved": "0.95 eV"}}}, "known_limit": "Our DFT code often warns that a k-mesh, which is shifted off Γ, lacks the crystal's symmetry. For 107 bulk crystals with that warning, the HSE06 gaps were within 0.1 eV of VASP's. Its effect on the slabs is untested.", "warnings": ["Nothing tests how far the two crystals would react in time, or whether this interface could be grown. Other faces, endings or oxygen contents can give very different values."], "caution": "Some of these results are doubtful; see the notes after them.", "substrate": {"formula": "Sr3GaN3", "space_group": "P6_3/m", "lattice_lengths_A": [7.549, 7.549, 5.401], "face": "(10-11)", "cells_in_the_ending": 1, "outer_planes_before_relaxing": "Sr, SrN at 0.5 Å, SrN at 1.4 Å, GaN at 1.6 Å (the cut goes through a plane of Sr₂, and leaves it partly filled, with Sr)", "on_the_relaxed_bare_face": "each element's outermost atom lies at a depth of 0.0 Å for Sr, 0.5 Å for N and 1.5 Å for Ga", "hse06_gap_eV": 1.42, "r2scan_rvv10_gap_without_spin_orbit_coupling_eV": 0.83, "spin_orbit_coupling_included": true, "bare_ionisation_energy_eV": 2.91, "bare_electron_affinity_eV": 1.49}, "film": {"formula": "Rb2S", "space_group": "Fm-3m", "lattice_lengths_A": [7.717, 7.717, 7.717], "face": "(110)", "cells_in_the_ending": 1, "outer_planes_before_relaxing": "Rb₂S, Rb₂S at 2.7 Å", "on_the_relaxed_bare_face": "each element's outermost atom lies at a depth of 0.0 Å for Rb and 0.2 Å for S", "note": "The lattice lengths are the unstrained crystal's, and the bare levels the strained film's.", "hse06_gap_eV": 2.96, "r2scan_rvv10_gap_without_spin_orbit_coupling_eV": 2.27, "spin_orbit_coupling_included": true, "bare_ionisation_energy_eV": 4.16, "bare_electron_affinity_eV": 1.2}, "fit": "3 cells of Rb₂S(110) on 2 of Sr₃GaN₃(10-11), with [001] along [1-210], in 128.0 Å² and 231 atoms; the film is strained by +3.6% and −2.2% in the plane and −0.7% along its normal", "values": {"valence_offset_eV": -1.15, "conduction_offset_eV": 0.39, "work_of_separation_J_per_m2": 0.72, "shortest_distance_across_A": 2.77, "interface_dipole_eV": 0.11, "alignment": "straddling (type I), with the lower conduction edge in Sr₃GaN₃ and the higher valence edge in Sr₃GaN₃"}, "standard_errors": {}, "definitions": {"valence_offset_eV": "The film's valence edge less the substrate's.", "conduction_offset_eV": "The film's conduction edge less the substrate's.", "work_of_separation_J_per_m2": "The energy to part the interface into two relaxed slabs, with the film still strained.", "shortest_distance_across_A": "The shortest distance between an atom of the substrate and one of the film.", "interface_dipole_eV": "How far joining raises the film's levels against the substrate's, from where a common vacuum level puts them."}, "search": ["the learned potential PET-MAD, with D3's dispersion, relaxed 32 placings, and has a work of separation of 0.76 J/m² for this one", "Sr₃GaN₃ ends, before relaxing and in one cell of its face, in Sr, SrN at 0.5 Å, SrN at 1.4 Å, GaN at 1.6 Å (the cut goes through a plane of Sr₂, and leaves it partly filled, with Sr)", "Rb₂S ends, before relaxing and in one cell of its face, in Rb₂S, Rb₂S at 2.7 Å"], "other_endings": [], "bonding": "shortest distance across 2.77 Å (Rb–N, the film's atom first); contacts within 1.17 times their covalent radii and 0.7 Å of both atoms' shortest: Rb–N 6.2 per nm² at 2.77–3.37 Å, S–Sr 3.1 per nm² at 2.90–3.00 Å, Rb–Sr 1.6 per nm² at 3.46–3.81 Å, Rb–Ga 0.8 per nm² at 3.96 Å", "structure": {"cell_A": [[7.549, 0.0, 0.0], [0.0, 16.96, 0.0], [0.0, 0.0, 56.0]], "symbols": "Sr N Sr N Sr Ga N N Ga Sr N Sr N Sr Sr N Sr N Sr Ga N N Ga Sr N Sr N Sr Sr N Sr N Sr Ga N N Ga Sr N Sr N Sr Sr N Sr N Sr Ga N N Ga Sr N Sr N Sr Sr N Sr N Sr Ga N N Ga Sr N Sr N Sr Sr N Sr N Sr Ga N N Ga Sr N Sr N Sr Sr N Sr N Sr Ga N N Ga Sr N Sr N Sr Sr N Sr N Sr Ga N N Ga Sr N Sr N Sr Sr N Sr N Sr Ga N N Ga Sr N Sr N Sr Sr N Sr N Sr Ga N N Ga Sr N Sr N Sr Sr N Sr N Sr Ga N N Ga Sr N Sr N Sr Sr N Sr N Sr Ga N N Ga Sr N Sr N Sr Rb Rb S Rb Rb S Rb Rb S Rb Rb S Rb Rb S Rb Rb S Rb Rb S Rb Rb S Rb Rb S Rb Rb S Rb Rb S Rb Rb S Rb Rb S Rb Rb S Rb Rb S Rb Rb S Rb Rb S Rb Rb S Rb Rb S Rb Rb S Rb Rb S", "substrate_atoms": 168, "positions_from_the_learned_potential_A": [[6.05, 6.06, 6.73], [0.78, 6.59, 7.25], [4.75, 2.35, 7.28], [2.8, 3.25, 8.16], [2.97, 7.62, 8.1], [7.53, 7.95, 8.22], [5.62, 7.91, 8.31], [5.73, 4.35, 8.58], [3.85, 4.56, 8.92], [0.86, 4.58, 8.81], [4.91, 0.68, 9.13], [2.27, 1.47, 9.8], [3.06, 5.91, 9.99], [5.48, 6.46, 10.48], [5.91, 2.54, 10.7], [0.78, 3.13, 11.21], [1.38, 7.5, 11.3], [6.45, 8.34, 12.0], [2.98, 4.34, 12.2], [0.0, 4.46, 12.3], [5.65, 4.59, 12.41], [5.68, 0.93, 12.88], [3.77, 1.06, 12.99], [0.8, 1.18, 13.09], [1.1, 5.66, 13.29], [6.2, 6.51, 13.99], [2.97, 2.4, 14.1], [5.4, 2.99, 14.58], [2.15, 7.57, 14.87], [4.58, 8.16, 15.36], [1.35, 4.05, 15.46], [6.45, 4.9, 16.16], [2.98, 0.9, 16.36], [0.0, 1.02, 16.46], [5.65, 1.15, 16.57], [1.9, 5.97, 17.05], [7.55, 6.1, 17.15], [4.57, 6.22, 17.26], [1.1, 2.22, 17.46], [6.2, 3.07, 18.15], [6.74, 7.44, 18.26], [1.63, 8.03, 18.75], [2.15, 4.13, 19.03], [4.58, 4.72, 19.52], [1.35, 0.61, 19.63], [6.45, 1.46, 20.32], [6.75, 5.94, 20.52], [3.77, 6.06, 20.62], [1.87, 6.19, 20.73], [1.9, 2.53, 21.21], [7.55, 2.66, 21.32], [4.57, 2.78, 21.42], [4.87, 7.26, 21.62], [2.42, 8.11, 22.32], [6.74, 4.0, 22.42], [1.63, 4.59, 22.91], [2.15, 0.69, 23.2], [4.58, 1.28, 23.68], [5.12, 5.65, 23.79], [2.68, 6.5, 24.49], [6.75, 2.5, 24.69], [3.77, 2.62, 24.79], [1.87, 2.75, 24.9], [5.68, 7.57, 25.37], [3.77, 7.7, 25.48], [0.8, 7.82, 25.58], [4.88, 3.81, 25.77], [2.44, 4.68, 26.47], [6.76, 0.54, 26.6], [1.64, 1.15, 27.08], [5.88, 5.71, 27.32], [0.77, 6.27, 27.78], [5.26, 2.19, 27.99], [2.73, 3.02, 28.64], [2.94, 7.64, 29.04], [7.51, 7.61, 28.85], [5.61, 7.74, 29.0], [5.8, 4.15, 29.59], [3.87, 4.22, 29.62], [0.88, 4.56, 29.6], [4.87, 0.37, 29.86], [2.71, 1.34, 30.55], [3.03, 5.6, 30.51], [5.31, 6.3, 31.1], [2.28, 14.53, 6.73], [4.55, 15.07, 7.25], [0.98, 10.83, 7.28], [6.57, 11.73, 8.16], [6.74, 16.1, 8.1], [3.76, 16.43, 8.22], [1.85, 16.39, 8.31], [1.95, 12.82, 8.58], [0.08, 13.04, 8.92], [4.64, 13.06, 8.81], [1.13, 9.16, 9.13], [6.04, 9.95, 9.8], [6.84, 14.39, 9.99], [1.7, 14.93, 10.48], [2.14, 11.02, 10.7], [4.55, 11.61, 11.21], [5.15, 15.98, 11.3], [2.68, 16.82, 12.0], [6.75, 12.82, 12.2], [3.77, 12.94, 12.3], [1.87, 13.07, 12.41], [1.9, 9.41, 12.88], [7.55, 9.54, 12.99], [4.57, 9.66, 13.09], [4.87, 14.14, 13.29], [2.42, 14.99, 13.99], [6.74, 10.88, 14.1], [1.63, 11.47, 14.58], [5.92, 16.05, 14.87], [0.8, 16.64, 15.36], [5.12, 12.53, 15.46], [2.68, 13.38, 16.16], [6.75, 9.38, 16.36], [3.77, 9.5, 16.46], [1.87, 9.63, 16.57], [5.68, 14.45, 17.05], [3.77, 14.58, 17.15], [0.8, 14.7, 17.26], [4.87, 10.7, 17.46], [2.42, 11.55, 18.15], [2.97, 15.92, 18.26], [5.4, 16.51, 18.75], [5.92, 12.61, 19.03], [0.8, 13.2, 19.52], [5.12, 9.09, 19.63], [2.68, 9.94, 20.32], [2.98, 14.42, 20.52], [0.0, 14.54, 20.62], [5.65, 14.67, 20.73], [5.68, 11.01, 21.21], [3.77, 11.14, 21.32], [0.8, 11.26, 21.42], [1.1, 15.74, 21.62], [6.2, 16.59, 22.32], [2.97, 12.48, 22.42], [5.4, 13.07, 22.91], [5.92, 9.17, 23.2], [0.8, 9.76, 23.68], [1.35, 14.13, 23.79], [6.45, 14.97, 24.49], [2.98, 10.98, 24.69], [0.0, 11.1, 24.79], [5.65, 11.23, 24.9], [1.9, 16.05, 25.37], [7.55, 16.18, 25.48], [4.57, 16.3, 25.58], [1.09, 12.3, 25.78], [6.17, 13.13, 26.48], [2.97, 9.04, 26.57], [5.38, 9.62, 27.04], [2.12, 14.19, 27.32], [4.54, 14.77, 27.85], [1.41, 10.67, 27.97], [6.31, 11.52, 28.67], [6.74, 16.0, 28.89], [3.76, 16.12, 28.95], [1.87, 16.28, 29.14], [1.86, 12.65, 29.47], [7.5, 12.66, 29.62], [4.51, 13.04, 29.74], [0.92, 8.92, 29.75], [6.24, 9.66, 30.42], [6.74, 13.98, 30.72], [1.57, 14.57, 31.06], [5.03, 16.78, 49.26], [1.48, 16.79, 49.27], [3.25, 13.96, 49.06], [1.32, 13.96, 46.48], [5.2, 13.96, 46.48], [7.03, 16.78, 46.62], [5.13, 16.78, 43.82], [1.4, 16.78, 43.82], [3.26, 13.95, 43.82], [1.35, 13.96, 41.11], [5.17, 13.96, 41.11], [7.04, 16.78, 41.11], [5.13, 16.78, 38.4], [1.4, 16.78, 38.4], [3.26, 13.95, 38.4], [1.34, 13.61, 35.72], [5.3, 13.88, 35.94], [7.0, 16.71, 35.65], [5.65, 15.87, 32.47], [2.66, 16.64, 34.77], [3.32, 13.81, 33.23], [5.03, 5.48, 49.26], [1.48, 5.48, 49.27], [3.25, 2.65, 49.06], [1.32, 2.65, 46.48], [5.2, 2.65, 46.48], [7.03, 5.48, 46.62], [5.13, 5.48, 43.82], [1.4, 5.48, 43.82], [3.26, 2.64, 43.82], [1.35, 2.65, 41.11], [5.17, 2.65, 41.11], [7.04, 5.47, 41.11], [5.13, 5.48, 38.4], [1.4, 5.48, 38.4], [3.26, 2.64, 38.4], [1.16, 2.74, 35.81], [5.19, 2.81, 35.68], [7.16, 5.54, 35.53], [6.02, 2.36, 31.86], [2.33, 5.63, 33.2], [3.05, 2.37, 33.26], [5.03, 11.13, 49.26], [1.48, 11.14, 49.27], [3.25, 8.3, 49.06], [1.32, 8.3, 46.48], [5.2, 8.3, 46.48], [7.03, 11.13, 46.62], [5.13, 11.13, 43.82], [1.4, 11.13, 43.82], [3.26, 8.3, 43.82], [1.35, 8.3, 41.11], [5.17, 8.3, 41.11], [7.04, 11.12, 41.11], [5.13, 11.13, 38.4], [1.4, 11.13, 38.4], [3.26, 8.3, 38.4], [1.48, 8.43, 35.58], [5.33, 8.27, 35.62], [7.11, 11.03, 35.83], [5.8, 11.84, 33.1], [1.98, 10.65, 31.93], [4.43, 8.75, 32.6]], "relaxed_positions_A": [[6.05, 6.06, 6.73], [0.78, 6.59, 7.25], [4.75, 2.35, 7.28], [2.8, 3.25, 8.16], [2.97, 7.62, 8.1], [7.53, 7.95, 8.22], [5.62, 7.91, 8.31], [5.73, 4.35, 8.58], [3.85, 4.56, 8.92], [0.86, 4.58, 8.81], [4.91, 0.68, 9.13], [2.27, 1.47, 9.8], [3.06, 5.91, 9.99], [5.48, 6.46, 10.48], [5.91, 2.54, 10.7], [0.78, 3.13, 11.21], [1.38, 7.5, 11.3], [6.45, 8.34, 12.0], [2.98, 4.34, 12.2], [0.0, 4.46, 12.3], [5.65, 4.59, 12.41], [5.68, 0.93, 12.88], [3.77, 1.06, 12.99], [0.8, 1.18, 13.09], [1.1, 5.66, 13.29], [6.2, 6.51, 13.99], [2.97, 2.4, 14.1], [5.4, 2.99, 14.58], [2.15, 7.57, 14.87], [4.58, 8.16, 15.36], [1.35, 4.05, 15.46], [6.45, 4.9, 16.16], [2.98, 0.9, 16.36], [0.0, 1.02, 16.46], [5.65, 1.15, 16.57], [1.9, 5.97, 17.05], [7.55, 6.1, 17.15], [4.57, 6.22, 17.26], [1.1, 2.22, 17.46], [6.2, 3.07, 18.15], [6.74, 7.44, 18.26], [1.63, 8.03, 18.75], [2.15, 4.13, 19.03], [4.58, 4.72, 19.52], [1.35, 0.61, 19.63], [6.45, 1.46, 20.32], [6.75, 5.94, 20.52], [3.77, 6.06, 20.62], [1.87, 6.19, 20.73], [1.9, 2.53, 21.21], [7.55, 2.66, 21.32], [4.57, 2.78, 21.42], [4.87, 7.26, 21.62], [2.42, 8.11, 22.32], [6.74, 4.0, 22.42], [1.63, 4.59, 22.91], [2.15, 0.69, 23.2], [4.58, 1.28, 23.68], [5.12, 5.65, 23.79], [2.68, 6.5, 24.49], [6.75, 2.5, 24.69], [3.77, 2.62, 24.79], [1.87, 2.75, 24.9], [5.68, 7.57, 25.37], [3.77, 7.7, 25.48], [0.8, 7.82, 25.58], [4.88, 3.81, 25.78], [2.45, 4.68, 26.46], [6.76, 0.54, 26.6], [1.65, 1.15, 27.07], [5.87, 5.73, 27.32], [0.77, 6.28, 27.78], [5.25, 2.21, 27.99], [2.74, 3.01, 28.64], [2.92, 7.65, 29.01], [7.5, 7.62, 28.85], [5.6, 7.74, 29.0], [5.79, 4.16, 29.59], [3.87, 4.22, 29.62], [0.88, 4.56, 29.59], [4.87, 0.39, 29.87], [2.7, 1.36, 30.54], [3.03, 5.61, 30.5], [5.3, 6.32, 31.1], [2.28, 14.53, 6.73], [4.55, 15.07, 7.25], [0.98, 10.83, 7.28], [6.57, 11.73, 8.16], [6.74, 16.1, 8.1], [3.76, 16.43, 8.22], [1.85, 16.39, 8.31], [1.95, 12.82, 8.58], [0.08, 13.04, 8.92], [4.64, 13.06, 8.81], [1.13, 9.16, 9.13], [6.04, 9.95, 9.8], [6.84, 14.39, 9.99], [1.7, 14.93, 10.48], [2.14, 11.02, 10.7], [4.55, 11.61, 11.21], [5.15, 15.98, 11.3], [2.68, 16.82, 12.0], [6.75, 12.82, 12.2], [3.77, 12.94, 12.3], [1.87, 13.07, 12.41], [1.9, 9.41, 12.88], [7.55, 9.54, 12.99], [4.57, 9.66, 13.09], [4.87, 14.14, 13.29], [2.42, 14.99, 13.99], [6.74, 10.88, 14.1], [1.63, 11.47, 14.58], [5.92, 16.05, 14.87], [0.8, 16.64, 15.36], [5.12, 12.53, 15.46], [2.68, 13.38, 16.16], [6.75, 9.38, 16.36], [3.77, 9.5, 16.46], [1.87, 9.63, 16.57], [5.68, 14.45, 17.05], [3.77, 14.58, 17.15], [0.8, 14.7, 17.26], [4.87, 10.7, 17.46], [2.42, 11.55, 18.15], [2.97, 15.92, 18.26], [5.4, 16.51, 18.75], [5.92, 12.61, 19.03], [0.8, 13.2, 19.52], [5.12, 9.09, 19.63], [2.68, 9.94, 20.32], [2.98, 14.42, 20.52], [0.0, 14.54, 20.62], [5.65, 14.67, 20.73], [5.68, 11.01, 21.21], [3.77, 11.14, 21.32], [0.8, 11.26, 21.42], [1.1, 15.74, 21.62], [6.2, 16.59, 22.32], [2.97, 12.48, 22.42], [5.4, 13.07, 22.91], [5.92, 9.17, 23.2], [0.8, 9.76, 23.68], [1.35, 14.13, 23.79], [6.45, 14.97, 24.49], [2.98, 10.98, 24.69], [0.0, 11.1, 24.79], [5.65, 11.23, 24.9], [1.9, 16.05, 25.37], [7.55, 16.18, 25.48], [4.57, 16.3, 25.58], [1.08, 12.31, 25.78], [6.18, 13.13, 26.48], [2.97, 9.04, 26.57], [5.39, 9.61, 27.03], [2.11, 14.21, 27.32], [4.54, 14.78, 27.85], [1.4, 10.7, 27.96], [6.31, 11.53, 28.67], [6.73, 16.01, 28.88], [3.76, 16.13, 28.95], [1.87, 16.28, 29.14], [1.86, 12.67, 29.47], [7.5, 12.67, 29.63], [4.51, 13.06, 29.74], [0.91, 8.94, 29.76], [6.22, 9.67, 30.41], [6.74, 14.0, 30.71], [1.58, 14.57, 31.06], [5.04, 16.79, 49.27], [1.49, 16.79, 49.28], [3.26, 13.96, 49.06], [1.33, 13.96, 46.48], [5.21, 13.96, 46.49], [7.04, 16.79, 46.63], [5.14, 16.78, 43.83], [1.41, 16.78, 43.83], [3.27, 13.95, 43.83], [1.36, 13.96, 41.12], [5.18, 13.96, 41.12], [7.05, 16.78, 41.12], [5.14, 16.78, 38.41], [1.41, 16.78, 38.41], [3.27, 13.95, 38.41], [1.33, 13.62, 35.7], [5.29, 13.88, 35.91], [7.0, 16.72, 35.66], [5.64, 15.87, 32.48], [2.69, 16.64, 34.77], [3.32, 13.78, 33.23], [5.04, 5.48, 49.27], [1.49, 5.48, 49.28], [3.26, 2.65, 49.06], [1.33, 2.65, 46.48], [5.21, 2.65, 46.49], [7.04, 5.48, 46.63], [5.14, 5.48, 43.83], [1.41, 5.48, 43.83], [3.27, 2.65, 43.83], [1.36, 2.65, 41.12], [5.18, 2.65, 41.12], [7.05, 5.47, 41.12], [5.14, 5.48, 38.41], [1.41, 5.48, 38.41], [3.27, 2.65, 38.41], [1.16, 2.74, 35.79], [5.18, 2.81, 35.65], [7.19, 5.55, 35.6], [6.03, 2.32, 31.84], [2.3, 5.64, 33.17], [3.05, 2.38, 33.25], [5.04, 11.13, 49.27], [1.49, 11.14, 49.28], [3.26, 8.31, 49.06], [1.33, 8.31, 46.48], [5.21, 8.31, 46.49], [7.04, 11.13, 46.63], [5.14, 11.13, 43.83], [1.41, 11.13, 43.83], [3.27, 8.3, 43.83], [1.36, 8.3, 41.12], [5.18, 8.3, 41.12], [7.05, 11.13, 41.12], [5.14, 11.13, 38.41], [1.41, 11.13, 38.41], [3.27, 8.3, 38.41], [1.51, 8.44, 35.55], [5.36, 8.27, 35.62], [7.1, 11.04, 35.85], [5.8, 11.81, 33.1], [1.98, 10.64, 31.91], [4.43, 8.75, 32.63]], "largest_force_eV_per_A": 0.034}, "notes_on_the_results": {"warnings": ["Sr₃GaN₃'s bare levels, and so the dipole, are those of its partly filled plane, and may be far from a real surface's. So may the line-up, where the crystals hardly bond.", "The joined cell has rearranged, moving an atom of Rb in Rb₂S by 3.5 Å, and another search could end elsewhere."]}, "run_times": ["structure search with the learned potential PET-MAD and D3 (231 atoms): 605 s on 16 vCPUs (AMD EPYC).", "r²SCAN+rVV10 potentials and edges of a bulk crystal in our DFT code, 2 runs (3 to 14 atoms): 4 to 10 s each on 16 vCPUs (AMD EPYC).", "HSE06 band edges of a bulk crystal in our DFT code, 2 runs (3 to 14 atoms): 5 to 19 s each on 16 vCPUs (AMD EPYC).", "r²SCAN+rVV10 relaxation of a slab in our DFT code, 3 runs (63 to 231 atoms): 28 to 1,019 s each on 16 vCPUs (AMD EPYC).", "r²SCAN+rVV10 single point of a slab in our DFT code (231 atoms): 475 s on 60 vCPUs (AMD EPYC).", "r²SCAN+rVV10 single point of a slab in our DFT code, 2 runs (63 to 168 atoms): 64 to 283 s each on 16 vCPUs (AMD EPYC)."]}